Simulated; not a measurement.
{"property": "nucleation of a metal on a surface: a small cluster, flat against heaped", "metal": "Pt", "atoms": 6, "substrate": "bare rutile TiO₂(110)", "series": ["Pt clusters on bare rutile TiO₂(110), by the number of atoms", "Clusters of 6 atoms on bare rutile TiO₂(110), by the metal", "Clusters of 6 Pt atoms, by the substrate"], "slab": "The slab was cut from the bulk crystal, with 3 trilayers, of which the lowest is held. Its back has split water, which stands in for the crystal below. Its cell has 126 atoms. Binding on this face swings with the number of layers. The slab's highest filled level lies in its lower half, about 0.3 eV inside the upper half's gap.", "method": "Plane-wave PAW DFT, with a dipole correction, a 2×2 k-mesh and 0.03 eV of Gaussian smearing, from which the energies are extrapolated to none. r²SCAN+rVV10 (cutoff 570 eV) chose the structures. PBEsol (510 eV) and rev-vdW-DF2 (510 eV) relaxed those again wherever they give a value, with no wider search. All are on r²SCAN+rVV10's lattice. HSE06+D3(BJ) (510 eV) gives single points on r²SCAN+rVV10's structures. In the DFT code each final energy had a search for lower electronic states with collinear spins, which doesn't try every magnetic order. There is no spin–orbit, zero-point or thermal term, and no vibrations were calculated. The free atom is in each method's lowest state, which needn't be the real atom's.", "search": "The learned potentials PET-MAD-S v1.6.0 and PET-OMat-S v1.0.0 (with D3) and a third one relaxed 490 random, grown and altered starts, and any that split or came within 4.3 Å of its periodic image was dropped. r²SCAN+rVV10 at 450 eV on a 1×1 k-mesh shifted off Γ began to relax 19 of their low structures, and went on with 7, of which 2 had the full settings. A potential also chose some of the relaxations' steps, but every structure here ends on DFT's own forces (at most 0.06 eV/Å, or 0.08 in the other relaxed methods).", "definitions": "A cluster is heaped if an atom sits on top of others, or stands over 1.2 Å above one and clearly further from the slab, so an upright one counts. Any other is called flat, and can be tilted, puckered or even three-dimensional. Either may be a saddle. One under which a bond of the slab has parted counts apart, as reacted. Reactions, alloying and defects weren't searched for. But for their difference, the energies are of the lower of flat and heaped, and a positive binding is a gain.", "known_errors": "This method missed our own marks against measurements. In r²SCAN+rVV10, dimers' binding on metals had a median error of 47% (0.09 eV; always guessing the measured median gives 34%), too strong in 6 of 14, with the right sign in 10 of 11 changes over 0.1 eV. Lone atoms' binding, nearly all on metals, had a median error of 26% (0.53 eV; always guessing the measured median gives 15%), too strong in 21 of 26, with the right sign in 48 of 62 changes over 0.1 eV. Whether the flat cluster of six is the lower gave the observed wetting in 50 of 59 pairs, and wrongly said 'wets' in 9 and 'does not wet' in 0, while guessing that metals alone are wetted gets 50. No nitride, silica or passivated face was among these. A search of twice the effort from another seed, on 25 random pairs of this sort, ended over 0.1 eV lower for 8 of 129 structures and as much higher for 1 (by at most 1.2 eV, or 11% of that one's binding against free atoms). It found 6 forms that the first hadn't, and missed 3. With a denser mesh (and a metal one layer thicker) or a wider sheet, the binding per atom of 12 clusters of four against free atoms moved by at most 0.09 eV (2%). Heaped less flat moved by at most 0.11 eV (10% of its mean size), but for one case whose new search missed the lowest heap, by 2.0 eV.", "doubts": ["Some of these results are doubtful; see the notes after them."], "energies_eV": {"heaped less flat, for the whole cluster (positive if flat is lower)": {"r²SCAN+rVV10": -0.04, "PBEsol": 0.03, "rev-vdW-DF2": -0.03, "HSE06+D3(BJ)": -0.62}, "binding per atom, against lone adatoms": {"r²SCAN+rVV10": 1.78, "PBEsol": 1.9, "rev-vdW-DF2": 1.71, "HSE06+D3(BJ)": 1.65}, "binding of the last atom, against a lone adatom": {"r²SCAN+rVV10": 2.13, "PBEsol": 2.32, "rev-vdW-DF2": 2.17}, "energy per atom over the bulk metal": {"r²SCAN+rVV10": 1.76, "PBEsol": 1.81, "rev-vdW-DF2": 1.67}, "binding per atom, against free atoms": {"r²SCAN+rVV10": 4.35, "PBEsol": 4.61, "rev-vdW-DF2": 4.23, "HSE06+D3(BJ)": 3.93}, "binding against two clusters, of 4 and 2 atoms": {"r²SCAN+rVV10": 2.71, "PBEsol": 3.05, "rev-vdW-DF2": 3.03, "HSE06+D3(BJ)": 2.58}, "binding against two clusters, of 3 and 3 atoms": {"r²SCAN+rVV10": 2.71, "PBEsol": 2.7, "rev-vdW-DF2": 2.55}}, "agreement_on_the_sign": {"heaped less flat, for the whole cluster (positive if flat is lower)": "too close to tell, as a value is within 0.05 eV of zero", "binding per atom, against lone adatoms": "all 4 methods agree"}, "structures_in_r²SCAN+rVV10": {"surface_cell_ang": [[10.97, 0.0], [3.31, 10.46]], "flat": {"shape": "planar", "raised_atoms": 0, "distances_between_neighbours_ang": [2.38, 2.46, 2.46, 2.5, 2.5, 2.5, 2.5], "each_atom's_nearest_in_the_slab_ang": ["O 2.22", "O 2.19", "O 2.19", "O 2.22", "O 2.19", "O 2.19"], "heights_over_the_clean_slab's_highest_atom_but_H_ang": [1.12, 1.09, 1.09, 1.12, 1.09, 1.1], "largest_move_of_a_slab_atom_but_H_ang": 0.4, "bader_charge_e": 0.49, "atoms'_Hirshfeld_moments_muB": [0.0, 0.1, 0.1, 0.0, -0.1, -0.1], "moment_of_the_cell_muB": 0.0, "highest_filled_and_lowest_empty_level_on_the_mesh_from_the_vacuum_eV": [-5.87, -5.42], "binding_within_the_cluster_lifted_off_and_frozen_eV": 19.24, "binding_of_that_frozen_cluster_to_the_slab_eV": 6.85, "distance_to_its_periodic_image_ang": 5.6, "atoms_from_its_middle_ang": ["Pt 0.71 -0.96 0.02", "Pt -1.29 -2.47 -0.01", "Pt -2.75 -0.49 -0.01", "Pt -0.70 0.96 0.02", "Pt 2.74 0.49 -0.01", "Pt 1.29 2.47 -0.01"], "nearest_slab_atoms_ang": ["O -4.19 0.76 -1.07", "O 4.19 -0.76 -1.07", "O -0.54 -4.23 -1.07", "O 0.54 4.23 -1.07", "O 1.83 -2.50 -1.11", "O -1.83 2.50 -1.11", "Ti 2.34 1.71 -2.30", "Ti -2.34 -1.71 -2.30", "O -1.93 0.16 -2.61", "O 1.93 -0.16 -2.61", "O 0.43 1.89 -2.61", "O -0.43 -1.89 -2.61", "Ti 0.00 0.00 -2.53", "O -4.36 -1.65 -2.22", "O 4.36 1.65 -2.23", "O 2.89 3.66 -2.22", "O -2.89 -3.66 -2.23", "Ti 3.11 -1.75 -2.30", "Ti -3.11 1.75 -2.30", "Ti -0.73 3.50 -2.30", "Ti 0.73 -3.50 -2.30"]}, "heaped": {"shape": "three-dimensional", "raised_atoms": 1, "distances_between_neighbours_ang": [2.52, 2.52, 2.56, 2.57, 2.58, 2.58, 2.59, 2.59, 2.62, 2.78], "each_atom's_nearest_in_the_slab_ang": ["O 2.03", "O 2.06", "Ti 2.46", "Ti 4.40", "O 2.06", "O 2.03"], "heights_over_the_clean_slab's_highest_atom_but_H_ang": [1.13, 1.09, 1.25, 2.91, 1.1, 1.14], "largest_move_of_a_slab_atom_but_H_ang": 0.35, "bader_charge_e": 0.36, "atoms'_Hirshfeld_moments_muB": [0.0, 0.0, 0.0, 0.0, 0.0, 0.0], "moment_of_the_cell_muB": 0.0, "highest_filled_and_lowest_empty_level_on_the_mesh_from_the_vacuum_eV": [-5.0, -4.49], "binding_within_the_cluster_lifted_off_and_frozen_eV": 18.91, "binding_of_that_frozen_cluster_to_the_slab_eV": 7.22, "distance_to_its_periodic_image_ang": 6.5, "atoms_from_its_middle_ang": ["Pt -0.66 -2.20 -0.31", "Pt 1.33 -0.65 -0.35", "Pt 2.35 1.71 -0.19", "Pt -0.49 -0.36 1.48", "Pt -0.22 1.46 -0.34", "Pt -2.30 0.04 -0.29"], "nearest_slab_atoms_ang": ["O -3.56 1.16 -1.43", "O 0.04 -3.75 -1.43", "O 2.42 -2.00 -1.46", "O -1.17 2.91 -1.46", "Ti 2.93 2.14 -2.54", "Ti -1.76 -1.29 -2.64", "Ti 0.59 0.42 -2.82", "O 0.16 -1.44 -2.91", "O -1.31 0.58 -2.90", "O 2.58 0.31 -2.87", "O 1.08 2.36 -2.86", "O -2.29 -3.21 -2.61", "O -3.74 -1.22 -2.60", "Ti 1.37 -3.07 -2.71", "Ti -2.51 2.23 -2.71", "Ti 3.76 -1.27 -2.60", "Ti -0.07 3.96 -2.60"]}}, "states_in_HSE06+D3(BJ)": {"flat": {"moment_of_the_cell_muB": 0.0, "highest_filled_and_lowest_empty_level_on_the_mesh_from_the_vacuum_eV": [-6.37, -5.07]}, "heaped": {"moment_of_the_cell_muB": 0.0, "highest_filled_and_lowest_empty_level_on_the_mesh_from_the_vacuum_eV": [-5.42, -4.0]}, "clean slab": {"band_edges_from_the_vacuum_on_a_2x2_mesh_through_Gamma_eV": [-8.27, -4.88]}, "D3's_part_of_heaped_less_flat_which_can_jump_with_coordination_eV": 0.27}, "lone_adatom": {"binding_against_the_free_atom_eV": {"r²SCAN+rVV10": 2.57, "PBEsol": 2.71, "rev-vdW-DF2": 2.53, "HSE06+D3(BJ)": 2.28}, "in_r²SCAN+rVV10": {"each_atom's_nearest_in_the_slab_ang": ["O 1.94"], "heights_over_the_clean_slab's_highest_atom_but_H_ang": [0.98], "largest_move_of_a_slab_atom_but_H_ang": 0.32, "bader_charge_e": 0.1, "atoms'_Hirshfeld_moments_muB": [0.0], "moment_of_the_cell_muB": 0.0, "highest_filled_and_lowest_empty_level_on_the_mesh_from_the_vacuum_eV": [-6.34, -4.78]}}, "free_atom's_unpaired_electrons": {"r²SCAN+rVV10": 2.0, "PBEsol": 2.0, "rev-vdW-DF2": 2.0, "HSE06+D3(BJ)": 2.0}, "bulk_metal_cohesive_energy_eV": {"r²SCAN+rVV10": 6.11, "PBEsol": 6.41, "rev-vdW-DF2": 5.9}, "clean_slab_in_r²SCAN+rVV10": {"band_edges_from_the_vacuum_on_a_2x2_mesh_through_Gamma_eV": [-7.53, -5.3]}, "other_runs": "Those of the lone adatom, the clean slab and the other references are in this pair's record of two atoms, and each smaller cluster's in its own.", "notes_on_the_results": {"doubts": ["The program questioned the state or energy of the flat cluster in HSE06+D3(BJ) (unconfirmed_state), the free atom in PBEsol (fractionally_occupied_shell) and the free atom in rev-vdW-DF2 (fractionally_occupied_shell)."]}, "run_times": ["relaxations with a learned potential, and not DFT, 5 runs (132 atoms): 2 to 35 s each on one shared H100.", "search for a cluster's structures on the learned potential PET-MAD-S v1.6.0 (132 atoms): 917 s on 8 vCPUs (AMD EPYC).", "search for a cluster's structures on the learned potential PET-OMat-S v1.0.0 (132 atoms): 813 s on 8 vCPUs (AMD EPYC).", "r²SCAN+rVV10 points of a first look at a cluster, in the DFT code, 10 runs (132 atoms): 125 to 313 s each on 8 vCPUs (AMD EPYC).", "r²SCAN+rVV10 points of a first look at a cluster (first steps chosen on PET-MAD-S v1.6.0, corrected to them), in the DFT code, 4 runs (132 atoms): 179 to 286 s each on 8 vCPUs (AMD EPYC).", "r²SCAN+rVV10 points of a first look at a cluster (first steps chosen on PET-OMat-S v1.0.0, corrected to them), in the DFT code, 5 runs (132 atoms): 146 to 250 s each on 8 vCPUs (AMD EPYC).", "r²SCAN+rVV10 points that relax a cluster (first steps chosen on PET-MAD-S v1.6.0, corrected to them), in the DFT code, 2 runs (132 atoms): 124 to 332 s each on 8 vCPUs (AMD EPYC).", "r²SCAN+rVV10 points that relax a cluster (first steps chosen on PET-OMat-S v1.0.0, corrected to them), in the DFT code, 3 runs (132 atoms): 155 to 416 s each on 8 vCPUs (AMD EPYC).", "r²SCAN+rVV10 points that relax a cluster, in the DFT code, 2 runs (132 atoms): 68 to 124 s each on 8 vCPUs (AMD EPYC).", "r²SCAN+rVV10 points that relax a cluster, with the search for lower states (first steps chosen on PET-MAD-S v1.6.0, corrected to them), in the DFT code (132 atoms): 748 s on 16 vCPUs (AMD EPYC).", "r²SCAN+rVV10 points that relax a cluster, with the search for lower states, in the DFT code (132 atoms): 755 s on 16 vCPUs (AMD EPYC).", "PBEsol points that relax a cluster, with the search for lower states (first steps chosen on PET-MAD-S v1.6.0, corrected to them), in the DFT code (132 atoms): 280 s on 16 vCPUs (AMD EPYC).", "rev-vdW-DF2 points that relax a cluster, with the search for lower states (first steps chosen on PET-MAD-S v1.6.0, corrected to them), in the DFT code (132 atoms): 414 s on 16 vCPUs (AMD EPYC).", "HSE06+D3(BJ) single point of a cluster on its slab, with the search for lower states, in the DFT code, 2 runs (132 atoms): 7,512 to 7,960 s each on 32 vCPUs (AMD EPYC 9755, Intel Xeon).", "r²SCAN+rVV10 single points of a cluster lifted off its slab, with the search for lower states, in the DFT code, 2 runs (6 atoms): 275 to 482 s each on 8 vCPUs (AMD EPYC).", "PBEsol points that relax a cluster, with the search for lower states, in the DFT code (132 atoms): 265 s on 16 vCPUs (AMD EPYC).", "rev-vdW-DF2 points that relax a cluster, with the search for lower states, in the DFT code (132 atoms): 435 s on 16 vCPUs (AMD EPYC)."]}